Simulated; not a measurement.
{"material": "Pm-3m Ti₃AlC(110) on P-1 Te₃SeO₈(001)", "family": "metals on semiconductors and insulators", "design": {"substrate": "Te3SeO8", "film": "Ti3AlC", "fit": 1}, "method": "One abrupt interface between two stoichiometric slabs in vacuum, at 0 K, with the film strained to the substrate. Indices are on the axes of each space group's standard setting. Each crystal was relaxed beforehand in r²SCAN+rVV10 in VASP. The learned potential PET-MAD ranked its faces and endings, and with D3 chose the arrangement, and but for magnetic metals and some other magnets set the film's thinning and inner displacements and each slab's far face, which DFT holds as they are. r²SCAN+rVV10 in our DFT code (PAW, 480 eV, dipole correction) relaxed up to 6 Å on each side of the interface, and the same atoms of each slab alone, for up to three pairs of endings. The values are those of the pair with the highest work of separation less the cost of its two cuts, which is the potential's less what the bare slabs gain in DFT. Band edges are those of the unstrained bulk crystals in HSE06, plus any spin–orbit shift from r²SCAN in VASP, lined up by the atoms' potentials in each slab's middle, and followed to the interface along any field there.", "check_against_measurements": {"summary": "The barriers were compared with published measurements on 249 pairs, whatever face was measured and with a pair's two barriers related by its measured gap, and were 0.45 eV off for electrons and 0.53 for holes (root mean square), with the largest misses on wide gaps. Their differences between two substrates under one metal beat predicting none, though for electrons only narrowly without the gaps of over 5 eV, but those between two metals on one substrate didn't: they were 0.44 eV off against 0.38, though 70% of those measured at 0.2 eV or more had the right sign. The works were compared with those of 62 pairs, mostly from liquid drops on ceramics or glass and then raised by 28% (the median by which the solid metals' calculated surface energies exceed their liquids' measured surface tensions), and were 0.76 J/m² too high on average, most of all on nitrides, SiC and diamond, and their differences were worse than predicting none (1.04 against 0.54 J/m²). The dipole is unchecked. Where two metals' barriers were calculated to differ by 0.65 eV or more, the measured difference was typically a third of that, so a ranking of metals is the calculation's, and may not hold in real contacts. The 25 electron barriers that were calculated at 0.6 eV or less, with 1.5 eV or more for holes, were 0.5 eV too low on average. About a fifth of the library was added after this comparison: most of its magnets, ordered alloys and semimetals, every crystal of over 24 atoms, and those with Pr, Nd or a noble gas. Eleven electron barriers with those metals, seven of them Cr's, were then 0.77 eV off, or 0.43 without Cr on BN, which was 2.2 eV too low. Three more were stopped unfinished.", "properties": {"electron barrier": {"bar": "missed, with an error in a change of substrate of 0.63 eV, against a bar of 0.40 and 1.31 for predicting no change", "least_change_taken_as_resolved": "0.65 eV"}, "hole barrier": {"bar": "missed, with an error in a change of substrate of 0.80 eV, against a bar of 0.40 and 1.71 for predicting no change", "least_change_taken_as_resolved": "0.8 eV"}}, "failed": {"a barrier's change between two metals on one substrate": "an error of 0.44 eV, against a bar of 0.40 and 0.38 for predicting no change", "work of separation": "an error in a change of 1.04 J/m², against a bar of 0.45 and 0.54 for predicting no change"}}, "known_limit": "Against measurements of liquid metals on crystals with a gap, this method's works of separation did worse than predicting no change. They are those of ideal, clean faces, and can be many times the measured ones, above all on diamond, SiC and nitrides.", "warnings": ["Nothing tests how far the two crystals would react in time, or whether this interface could be grown. Other faces, endings or oxygen contents can give very different values."], "caution": "Some of these results are doubtful; see the notes after them.", "substrate": {"formula": "Te3SeO8", "space_group": "P-1", "lattice_lengths_A": [4.82, 6.884, 11.48], "face": "(001)", "cells_in_the_ending": 1, "outer_planes_before_relaxing": "SeO, O at 0.8 Å, TeO₂ at 1.5 Å, TeO₂ at 2.8 Å", "on_the_relaxed_bare_face": "each element's outermost atom lies at a depth of 0.0 Å for O, 0.2 Å for Se and 1.3 Å for Te", "hse06_gap_eV": 3.92, "r2scan_rvv10_gap_without_spin_orbit_coupling_eV": 3.23, "spin_orbit_coupling_included": true, "bare_ionisation_energy_eV": 6.85, "bare_electron_affinity_eV": 2.93}, "film": {"formula": "Ti3AlC", "space_group": "Pm-3m", "lattice_lengths_A": [4.163, 4.163, 4.163], "face": "(110)", "cells_in_the_ending": 1, "outer_planes_before_relaxing": "Ti₂, TiAlC at 1.5 Å, Ti₂ at 2.9 Å", "on_the_relaxed_bare_face": "each element's outermost atom lies at a depth of 0.0 Å for Ti, 1.4 Å for C and 1.4 Å for Al", "note": "The lattice lengths are the unstrained crystal's, and the bare levels the strained film's.", "bare_work_function_eV": 3.37}, "fit": "4 cells of Ti₃AlC(110) on 3 of Te₃SeO₈(001), with [1-1-1] along [1-10], in 93.4 Å² and 224 atoms; the film is strained by +0.3% and −5.0% in the plane and +2.0% along its normal", "values": {"electron_barrier_eV": 1.23, "hole_barrier_eV": 2.69, "work_of_separation_J_per_m2": 6.39, "shortest_distance_across_A": 1.82, "interface_dipole_eV": -0.79}, "standard_errors": {}, "definitions": {"electron_barrier_eV": "The substrate's conduction edge less the Fermi level.", "hole_barrier_eV": "The Fermi level less the substrate's valence edge.", "work_of_separation_J_per_m2": "The energy to part the interface into two relaxed slabs, with the film still strained.", "shortest_distance_across_A": "The shortest distance between an atom of the substrate and one of the film.", "interface_dipole_eV": "How far joining raises the film's levels against the substrate's, from where a common vacuum level puts them."}, "search": ["the learned potential PET-MAD, with D3's dispersion, relaxed 32 placings of 3 pairs of endings, and has a work of separation of 6.24 J/m² for this one", "Te₃SeO₈ ends, before relaxing and in one cell of its face, in SeO, O at 0.8 Å, TeO₂ at 1.5 Å, TeO₂ at 2.8 Å", "Ti₃AlC ends, before relaxing and in one cell of its face, in Ti₂, TiAlC at 1.5 Å, Ti₂ at 2.9 Å"], "other_endings": [], "bonding": "shortest distance across 1.82 Å (Ti–O, the film's atom first); contacts within 1.17 times their covalent radii and 0.7 Å of both atoms' shortest: Ti–O 24.6 per nm² at 1.82–2.20 Å, Al–O 1.1 per nm² at 1.90 Å, Al–Se 2.1 per nm² at 2.48–2.53 Å, Ti–Se 5.4 per nm² at 2.50–2.73 Å, Ti–Te 1.1 per nm² at 2.73 Å", "structure": {"cell_A": [[-2.445, 6.462, 0.0], [-12.014, -6.462, 0.0], [0.0, 0.0, 46.08]], "symbols": "O Se O Te O O Te O O Te O O O O Te O O Te O O Te O Se O O Se O Te O O Te O O Te O O O O Te O O Te O O Te O Se O O Se O Te O O Te O O Te O O O O Te O O Te O O Te O Se O O Se O Te O O Te O O Te O O O O Te O O Te O O Te O Se O O Se O Te O O Te O O Te O O O O Te O O Te O O Te O Se O O Se O Te O O Te O O Te O O O O Te O O Te O O Te O Se O Ti Al C Ti Ti Ti Al C Ti Ti Ti Al C Ti Ti Ti Al C Ti Ti Ti Al C Ti Ti Ti Al C Ti Ti Ti Al C Ti Ti Ti Al C Ti Ti Ti Al C Ti Ti Ti Al C Ti Ti Ti Al C Ti Ti Ti Al C Ti Ti Ti Al C Ti Ti Ti Al C Ti Ti Ti Al C Ti Ti Ti Al C Ti Ti", "substrate_atoms": 144, "positions_from_the_learned_potential_A": [[-7.84, 0.98, 6.68], [-6.61, 2.13, 6.95], [-7.49, 3.5, 7.51], [-4.06, -0.38, 8.03], [-4.91, 5.04, 8.08], [-5.84, 1.57, 8.35], [-3.92, 3.76, 9.33], [-8.36, 0.81, 9.47], [-5.01, -1.3, 9.59], [-6.82, 1.0, 10.68], [-7.3, 2.85, 10.73], [-4.78, 4.71, 10.9], [-7.95, 0.48, 12.15], [-5.4, 2.31, 12.27], [-5.91, 4.14, 12.35], [-5.28, 0.02, 13.44], [-4.37, 4.36, 13.54], [-8.82, 1.39, 13.7], [-6.88, 3.56, 14.66], [-7.82, 0.09, 14.91], [-3.85, 5.53, 14.96], [-5.25, 1.63, 15.55], [-6.14, 3.0, 16.1], [-4.89, 4.16, 16.34], [-2.83, 5.75, 17.85], [-8.77, 0.44, 18.09], [-4.85, 1.82, 18.64], [-3.87, 4.38, 19.23], [-7.09, 3.36, 19.28], [-3.22, -0.11, 19.53], [-6.1, 2.06, 20.48], [-3.35, 5.55, 20.65], [-4.81, 3.43, 20.75], [-4.19, -0.69, 21.84], [-4.7, 1.14, 21.92], [-6.97, 2.97, 22.04], [-2.98, 5.29, 23.38], [-7.39, 0.6, 23.14], [-8.28, 2.33, 23.37], [-5.26, 4.79, 24.49], [-6.99, 2.47, 24.89], [-1.53, -0.26, 24.8], [-4.35, 2.31, 25.46], [-5.14, -1.59, 26.16], [-5.72, 3.55, 25.91], [-3.42, 3.77, 28.64], [-8.7, 1.61, 27.65], [-3.41, -1.43, 28.32], [-3.02, 0.98, 6.68], [-1.79, 2.13, 6.95], [-2.67, 3.5, 7.51], [-13.7, -0.38, 8.03], [-12.1, -1.42, 8.08], [-1.02, 1.57, 8.35], [-11.11, -2.7, 9.33], [-3.54, 0.81, 9.47], [-2.64, 5.16, 9.59], [-2.0, 1.0, 10.68], [-2.48, 2.85, 10.73], [-11.97, -1.75, 10.9], [-3.13, 0.48, 12.15], [-12.6, -4.15, 12.27], [-13.1, -2.32, 12.35], [-0.46, 0.02, 13.44], [-11.56, -2.11, 13.54], [-4.0, 1.39, 13.7], [-2.06, 3.56, 14.66], [-3.0, 0.09, 14.91], [-11.05, -0.93, 14.96], [-12.44, -4.83, 15.55], [-1.32, 3.0, 16.1], [-12.09, -2.3, 16.34], [-10.02, -0.71, 17.85], [-3.95, 0.44, 18.09], [-12.05, -4.64, 18.64], [-11.06, -2.08, 19.23], [-2.27, 3.36, 19.28], [-12.86, -0.11, 19.53], [-1.28, 2.06, 20.48], [-10.55, -0.91, 20.65], [-12.01, -3.03, 20.75], [-13.83, -0.69, 21.84], [-11.89, -5.32, 21.92], [-2.15, 2.97, 22.04], [-10.31, -1.11, 23.35], [-3.02, 0.55, 23.53], [-3.43, 2.47, 23.46], [-12.6, -1.38, 25.01], [-1.78, 2.6, 24.59], [-10.9, -0.02, 24.88], [-11.49, -3.54, 26.42], [-3.77, 5.03, 26.4], [-13.25, -2.75, 26.1], [-11.45, -1.0, 28.38], [-5.38, 0.96, 27.95], [-2.23, 0.89, 27.19], [-10.22, -5.48, 6.68], [-8.98, -4.33, 6.95], [-9.87, -2.97, 7.51], [-8.88, -0.38, 8.03], [-7.28, -1.42, 8.08], [-10.66, 1.57, 8.35], [-6.29, -2.7, 9.33], [-10.73, -5.66, 9.47], [-9.83, -1.3, 9.59], [-11.64, 1.0, 10.68], [-9.68, -3.61, 10.73], [-7.15, -1.75, 10.9], [-12.77, 0.48, 12.15], [-7.78, -4.15, 12.27], [-8.28, -2.32, 12.35], [-10.1, 0.02, 13.44], [-6.74, -2.11, 13.54], [-11.19, -5.07, 13.7], [-9.25, -2.9, 14.66], [-12.64, 0.09, 14.91], [-6.23, -0.93, 14.96], [-10.07, 1.63, 15.55], [-8.52, -3.46, 16.1], [-7.27, -2.3, 16.34], [-5.2, -0.71, 17.85], [-13.59, 0.44, 18.09], [-9.67, 1.82, 18.64], [-6.24, -2.08, 19.23], [-9.47, -3.1, 19.28], [-8.04, -0.11, 19.53], [-8.47, -4.4, 20.48], [-5.73, -0.91, 20.65], [-7.19, -3.03, 20.75], [-9.01, -0.69, 21.84], [-9.52, 1.14, 21.92], [-9.34, -3.5, 22.04], [-5.42, -1.24, 23.33], [-12.26, 0.75, 23.59], [-10.55, -3.89, 23.43], [-7.72, -1.17, 24.96], [-9.24, -3.36, 24.74], [-6.09, -0.16, 24.77], [-9.46, 1.22, 24.69], [-9.54, -1.63, 26.94], [-8.1, -2.75, 26.24], [-7.21, -1.69, 27.84], [-11.37, -5.9, 28.3], [-9.18, -4.01, 27.73], [-5.92, 0.44, 39.4], [-3.5, -1.18, 38.99], [-7.12, -1.17, 39.13], [-5.88, -1.98, 37.76], [-8.36, -0.37, 37.76], [-3.5, -1.18, 36.15], [-5.92, 0.44, 36.23], [-7.15, 3.67, 36.22], [-8.33, -0.38, 34.73], [-5.9, -1.98, 34.72], [-5.91, 0.44, 33.2], [-3.52, -1.14, 33.21], [-7.12, -1.17, 33.22], [-6.02, -1.94, 31.6], [-8.32, -0.31, 31.73], [-3.61, -1.04, 30.33], [-6.01, 0.53, 30.34], [-7.21, 3.69, 30.12], [-8.36, -0.56, 28.81], [-5.35, -1.82, 28.2], [-8.31, -2.79, 39.4], [-8.34, 2.05, 38.99], [-9.51, -4.4, 39.13], [-10.72, 1.25, 37.76], [-10.75, -3.6, 37.76], [-8.34, 2.05, 36.15], [-8.32, -2.79, 36.23], [-9.54, 0.44, 36.22], [-10.72, -3.61, 34.73], [-10.74, 1.25, 34.72], [-8.36, -2.77, 33.23], [-8.35, 2.09, 33.21], [-9.51, -4.42, 33.26], [-10.74, 1.29, 31.74], [-10.75, -3.66, 31.78], [-8.43, 2.08, 30.17], [-8.48, -2.84, 30.39], [-9.6, 0.39, 30.24], [-10.72, -2.88, 28.06], [-10.95, 0.95, 28.7], [-13.15, 0.44, 39.4], [-10.73, -1.18, 38.99], [-2.33, 5.29, 39.13], [-13.11, -1.98, 37.76], [-1.13, -0.37, 37.76], [-10.73, -1.18, 36.15], [-13.15, 0.44, 36.23], [-11.93, -2.79, 36.22], [-1.1, -0.38, 34.73], [-13.13, -1.98, 34.72], [-13.15, 0.42, 33.32], [-10.75, -1.19, 33.23], [-2.34, 5.27, 33.24], [-13.16, -2.13, 31.76], [-1.16, -0.37, 31.76], [-10.75, -1.24, 30.37], [-13.03, 0.3, 30.64], [-11.86, -2.92, 30.15], [-1.62, -0.66, 28.27], [-13.3, -1.93, 29.0], [-3.53, 3.67, 39.4], [-1.11, 2.05, 38.99], [-4.73, 2.06, 39.13], [-3.49, 1.25, 37.76], [-5.97, 2.86, 37.76], [-1.11, 2.05, 36.15], [-3.53, 3.67, 36.23], [-2.31, 0.44, 36.22], [-5.93, 2.85, 34.73], [-3.51, 1.25, 34.72], [-3.56, 3.69, 33.32], [-1.13, 2.02, 33.24], [-4.73, 2.07, 33.21], [-3.48, 1.36, 31.67], [-5.97, 2.95, 31.75], [-0.82, 1.84, 30.11], [-3.51, 3.74, 30.56], [-2.3, 0.49, 30.08], [-5.58, 3.12, 28.96], [-3.0, 1.79, 28.54]], "relaxed_positions_A": [[-7.84, 0.98, 6.68], [-6.61, 2.13, 6.95], [-7.49, 3.5, 7.51], [-4.06, -0.38, 8.03], [-4.91, 5.04, 8.08], [-5.84, 1.57, 8.35], [-3.92, 3.76, 9.33], [-8.36, 0.81, 9.47], [-5.01, -1.3, 9.59], [-6.82, 1.0, 10.68], [-7.3, 2.85, 10.73], [-4.78, 4.71, 10.9], [-7.95, 0.48, 12.15], [-5.4, 2.31, 12.27], [-5.91, 4.14, 12.35], [-5.28, 0.02, 13.44], [-4.37, 4.36, 13.54], [-8.82, 1.39, 13.7], [-6.88, 3.56, 14.66], [-7.82, 0.09, 14.91], [-3.85, 5.53, 14.96], [-5.25, 1.63, 15.55], [-6.14, 3.0, 16.1], [-4.89, 4.16, 16.34], [-2.83, 5.75, 17.85], [-8.77, 0.44, 18.09], [-4.85, 1.82, 18.64], [-3.87, 4.38, 19.23], [-7.09, 3.36, 19.28], [-3.22, -0.11, 19.53], [-6.1, 2.06, 20.48], [-3.35, 5.55, 20.65], [-4.81, 3.43, 20.75], [-4.19, -0.69, 21.84], [-4.7, 1.14, 21.92], [-6.97, 2.97, 22.04], [-2.96, 5.26, 23.32], [-7.45, 0.48, 23.1], [-8.13, 2.24, 23.43], [-5.22, 4.66, 24.44], [-6.66, 2.32, 24.74], [-1.47, -0.38, 24.84], [-4.13, 2.12, 25.64], [-5.25, -1.75, 26.15], [-5.49, 3.37, 25.89], [-3.59, 3.66, 28.77], [-8.37, 1.86, 27.72], [-3.49, -1.68, 28.31], [-3.02, 0.98, 6.68], [-1.79, 2.13, 6.95], [-2.67, 3.5, 7.51], [-13.7, -0.38, 8.03], [-12.1, -1.42, 8.08], [-1.02, 1.57, 8.35], [-11.11, -2.7, 9.33], [-3.54, 0.81, 9.47], [-2.64, 5.16, 9.59], [-2.0, 1.0, 10.68], [-2.48, 2.85, 10.73], [-11.97, -1.75, 10.9], [-3.13, 0.48, 12.15], [-12.6, -4.15, 12.27], [-13.1, -2.32, 12.35], [-0.46, 0.02, 13.44], [-11.56, -2.11, 13.54], [-4.0, 1.39, 13.7], [-2.06, 3.56, 14.66], [-3.0, 0.09, 14.91], [-11.05, -0.93, 14.96], [-12.44, -4.83, 15.55], [-1.32, 3.0, 16.1], [-12.09, -2.3, 16.34], [-10.02, -0.71, 17.85], [-3.95, 0.44, 18.09], [-12.05, -4.64, 18.64], [-11.06, -2.08, 19.23], [-2.27, 3.36, 19.28], [-12.86, -0.11, 19.53], [-1.28, 2.06, 20.48], [-10.55, -0.91, 20.65], [-12.01, -3.03, 20.75], [-13.83, -0.69, 21.84], [-11.89, -5.32, 21.92], [-2.15, 2.97, 22.04], [-10.31, -1.17, 23.35], [-2.87, 0.46, 23.51], [-3.11, 2.4, 23.63], [-12.91, -1.35, 25.27], [-1.49, 2.4, 24.55], [-10.94, -0.09, 24.86], [-11.48, -3.5, 26.46], [-3.8, 4.8, 26.44], [-13.23, -2.74, 26.5], [-10.89, -0.7, 28.51], [-5.2, 0.63, 28.31], [-2.3, 0.62, 27.18], [-10.22, -5.48, 6.68], [-8.98, -4.33, 6.95], [-9.87, -2.97, 7.51], [-8.88, -0.38, 8.03], [-7.28, -1.42, 8.08], [-10.66, 1.57, 8.35], [-6.29, -2.7, 9.33], [-10.73, -5.66, 9.47], [-9.83, -1.3, 9.59], [-11.64, 1.0, 10.68], [-9.68, -3.61, 10.73], [-7.15, -1.75, 10.9], [-12.77, 0.48, 12.15], [-7.78, -4.15, 12.27], [-8.28, -2.32, 12.35], [-10.1, 0.02, 13.44], [-6.74, -2.11, 13.54], [-11.19, -5.07, 13.7], [-9.25, -2.9, 14.66], [-12.64, 0.09, 14.91], [-6.23, -0.93, 14.96], [-10.07, 1.63, 15.55], [-8.52, -3.46, 16.1], [-7.27, -2.3, 16.34], [-5.2, -0.71, 17.85], [-13.59, 0.44, 18.09], [-9.67, 1.82, 18.64], [-6.24, -2.08, 19.23], [-9.47, -3.1, 19.28], [-8.04, -0.11, 19.53], [-8.47, -4.4, 20.48], [-5.73, -0.91, 20.65], [-7.19, -3.03, 20.75], [-9.01, -0.69, 21.84], [-9.52, 1.14, 21.92], [-9.34, -3.5, 22.04], [-5.33, -1.3, 23.35], [-12.31, 0.72, 23.58], [-10.52, -3.91, 23.49], [-7.64, -1.35, 24.93], [-9.25, -3.48, 24.81], [-5.98, -0.44, 24.93], [-9.54, 1.14, 24.8], [-9.54, -1.56, 26.82], [-8.13, -2.76, 26.27], [-7.33, -1.56, 27.93], [-11.36, -6.03, 28.25], [-9.25, -3.88, 27.82], [-5.98, 0.46, 39.48], [-3.56, -1.16, 39.06], [-7.18, -1.15, 39.21], [-5.94, -1.96, 37.83], [-8.42, -0.35, 37.83], [-3.56, -1.16, 36.23], [-5.98, 0.46, 36.3], [-7.21, 3.69, 36.29], [-8.39, -0.36, 34.8], [-5.96, -1.96, 34.8], [-5.97, 0.47, 33.34], [-3.57, -1.12, 33.28], [-7.18, -1.14, 33.31], [-6.08, -1.98, 31.76], [-8.42, -0.34, 31.83], [-3.81, -0.91, 30.19], [-6.13, 0.55, 30.6], [-7.3, 3.77, 30.24], [-8.85, -0.51, 28.59], [-5.5, -1.99, 28.25], [-8.37, -2.77, 39.48], [-8.4, 2.07, 39.06], [-9.57, -4.38, 39.21], [-10.78, 1.27, 37.83], [-10.81, -3.58, 37.83], [-8.4, 2.07, 36.23], [-8.38, -2.77, 36.3], [-9.6, 0.46, 36.29], [-10.78, -3.59, 34.8], [-10.8, 1.27, 34.8], [-8.41, -2.74, 33.39], [-8.39, 2.09, 33.31], [-9.58, -4.39, 33.31], [-10.75, 1.37, 31.82], [-10.73, -3.6, 31.74], [-8.41, 2.09, 30.21], [-8.42, -2.72, 30.47], [-9.59, 0.49, 30.32], [-10.83, -2.66, 28.07], [-11.15, 1.19, 28.92], [-13.21, 0.46, 39.48], [-10.79, -1.16, 39.06], [-2.39, 5.31, 39.21], [-13.17, -1.96, 37.83], [-1.19, -0.35, 37.83], [-10.79, -1.16, 36.23], [-13.21, 0.46, 36.3], [-11.99, -2.77, 36.29], [-1.16, -0.36, 34.8], [-13.19, -1.96, 34.8], [-13.18, 0.43, 33.37], [-10.81, -1.17, 33.31], [-2.37, 5.29, 33.26], [-13.2, -2.18, 31.81], [-1.23, -0.4, 31.78], [-10.85, -1.14, 30.51], [-13.13, 0.29, 30.68], [-11.88, -2.84, 30.06], [-1.74, -0.78, 28.28], [-13.57, -2.06, 29.12], [-3.59, 3.69, 39.48], [-1.17, 2.07, 39.06], [-4.79, 2.08, 39.21], [-3.55, 1.27, 37.83], [-6.03, 2.88, 37.83], [-1.17, 2.07, 36.23], [-3.59, 3.69, 36.3], [-2.37, 0.46, 36.29], [-5.99, 2.87, 34.8], [-3.57, 1.27, 34.8], [-3.58, 3.69, 33.47], [-1.15, 2.03, 33.31], [-4.79, 2.09, 33.27], [-3.46, 1.36, 31.79], [-5.99, 3.02, 31.81], [-0.8, 1.85, 30.07], [-3.62, 3.72, 30.66], [-2.32, 0.49, 30.08], [-5.65, 2.98, 29.08], [-2.94, 1.74, 28.45]], "largest_force_eV_per_A": 0.055}, "notes_on_the_results": {"warnings": ["The joined cell has rearranged, moving an atom of O in Te₃SeO₈ by 3.7 Å, and another search could end elsewhere.", "The crystals have begun to react or mix, and the values include that. These atoms have lost at least half of their shortest bonds to their own crystal, and are bonded to the other: 2 O of Te₃SeO₈ (from Te to Ti), 1 O of Te₃SeO₈ (from Se to Al), 1 Se of Te₃SeO₈ (from O to Ti), 6 O of Te₃SeO₈ (from Se to Ti) and 2 Se of Te₃SeO₈ (from O to Al)."]}, "run_times": ["structure search with the learned potential PET-MAD and D3 (224 atoms): 1,046 s on 16 vCPUs (AMD EPYC).", "r²SCAN+rVV10 potentials and edges of a bulk crystal in our DFT code (24 atoms): 10 s on 16 vCPUs (AMD EPYC).", "HSE06 band edges of a bulk crystal in our DFT code (24 atoms): 25 s on 16 vCPUs (AMD EPYC).", "r²SCAN+rVV10 relaxation of a slab in our DFT code, 4 runs (80 to 224 atoms): 166 to 2,233 s each on 16 vCPUs (AMD EPYC).", "r²SCAN+rVV10 single point of a slab in our DFT code (224 atoms): 396 s on 60 vCPUs (AMD EPYC).", "r²SCAN+rVV10 single point of a slab in our DFT code, 2 runs (80 to 144 atoms): 204 to 428 s each on 16 vCPUs (AMD EPYC)."]}